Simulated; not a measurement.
{"material": "P-3m1 BaMg₂As₂(0001) on Pnma LaYO₃(110)", "family": "junctions of semiconductors and insulators", "design": {"substrate": "LaYO3", "film": "BaMg2As2", "fit": 1}, "method": "One abrupt interface between two stoichiometric slabs in vacuum, at 0 K, with the film strained to the substrate. Indices are on the axes of each space group's standard setting. Each crystal was relaxed beforehand in r²SCAN+rVV10 in VASP. The learned potential PET-MAD ranked its faces and endings, and with D3 chose the arrangement, and but for magnetic metals and some other magnets set the film's thinning and inner displacements and each slab's far face, which DFT holds as they are. r²SCAN+rVV10 in our DFT code (PAW, 480 eV, dipole correction) relaxed up to 6 Å on each side of the interface, and the same atoms of each slab alone, for up to three pairs of endings. The values are those of the pair with the highest work of separation less the cost of its two cuts, which is the potential's less what the bare slabs gain in DFT. Band edges are those of the unstrained bulk crystals in HSE06, plus any spin–orbit shift from r²SCAN in VASP, lined up by the atoms' potentials in each slab's middle, and followed to the interface along any field there.", "check_against_measurements": {"summary": "The valence offsets were compared with published measurements on 103 pairs, whatever face was measured, and the conduction offsets on 40, many of them derived from measured gaps. They were 0.91 and 0.93 eV off (root mean square). Half of the valence offsets were within 0.38 eV, but 19 missed by over 1 eV, and the worst by 3.9 eV. Sorted afterwards, those with a face that is said to be made neutral by a partly filled plane, or with a warning of a field, did no better than predicting no change, and those with a gap of over 6 eV were about 1.2 eV off. The work and the dipole are unchecked. About a fifth of the library was added after this comparison: most of its magnets, ordered alloys and semimetals, every crystal of over 24 atoms, and those with Pr, Nd or a noble gas.", "properties": {"valence offset": {"bar": "missed, with a mean error in a change of 0.92 eV, against a bar of 0.35 and 1.76 for predicting no change", "least_change_taken_as_resolved": "0.95 eV"}, "conduction offset": {"bar": "missed, with a mean error in a change of 0.70 eV, against a bar of 0.35 and 1.42 for predicting no change", "least_change_taken_as_resolved": "0.95 eV"}}}, "warnings": ["Nothing tests how far the two crystals would react in time, or whether this interface could be grown. Other faces, endings or oxygen contents can give very different values."], "caution": "Some of these results are doubtful; see the notes after them.", "substrate": {"formula": "LaYO3", "space_group": "Pnma", "lattice_lengths_A": [6.075, 8.487, 5.868], "face": "(110)", "cells_in_the_ending": 1, "outer_planes_before_relaxing": "La, O₂ at 0.4 Å, O at 0.9 Å, Y₂ at 1.5 Å (the cut goes through a plane of LaO₃, and leaves it partly filled, with O₂)", "on_the_relaxed_bare_face": "each element's outermost atom lies at a depth of 0.0 Å for La, 0.2 Å for O and 1.3 Å for Y", "hse06_gap_eV": 6.36, "r2scan_rvv10_gap_without_spin_orbit_coupling_eV": 4.99, "spin_orbit_coupling_included": true, "bare_ionisation_energy_eV": 5.27, "bare_electron_affinity_eV": -1.08}, "film": {"formula": "BaMg2As2", "space_group": "P-3m1", "lattice_lengths_A": [4.468, 4.468, 7.729], "face": "(0001)", "cells_in_the_ending": 1, "outer_planes_before_relaxing": "Mg, As at 0.8 Å, Ba at 2.9 Å", "on_the_relaxed_bare_face": "each element's outermost atom lies at a depth of 0.0 Å for Mg, 0.6 Å for As and 2.8 Å for Ba", "note": "The lattice lengths are the unstrained crystal's, and the bare levels the strained film's.", "hse06_gap_eV": 1.57, "r2scan_rvv10_gap_without_spin_orbit_coupling_eV": 1.4, "spin_orbit_coupling_included": true, "bare_ionisation_energy_eV": 4.3, "bare_electron_affinity_eV": 2.73}, "fit": "7 cells of BaMg₂As₂(0001) on 2 of LaYO₃(110), with [1-540] along [001], in 122.5 Å² and 265 atoms; the film is strained by +1.9% and −0.7% in the plane and −0.2% along its normal", "values": {"valence_offset_eV": 2.5, "conduction_offset_eV": -2.28, "work_of_separation_J_per_m2": 1.3, "shortest_distance_across_A": 1.93, "interface_dipole_eV": 1.53, "alignment": "straddling (type I), with the lower conduction edge in BaMg₂As₂ and the higher valence edge in BaMg₂As₂"}, "standard_errors": {}, "definitions": {"valence_offset_eV": "The film's valence edge less the substrate's.", "conduction_offset_eV": "The film's conduction edge less the substrate's.", "work_of_separation_J_per_m2": "The energy to part the interface into two relaxed slabs, with the film still strained.", "shortest_distance_across_A": "The shortest distance between an atom of the substrate and one of the film.", "interface_dipole_eV": "How far joining raises the film's levels against the substrate's, from where a common vacuum level puts them."}, "search": ["the learned potential PET-MAD, with D3's dispersion, relaxed 32 placings, and has a work of separation of 1.33 J/m² for this one", "LaYO₃ ends, before relaxing and in one cell of its face, in La, O₂ at 0.4 Å, O at 0.9 Å, Y₂ at 1.5 Å (the cut goes through a plane of LaO₃, and leaves it partly filled, with O₂)", "BaMg₂As₂ ends, before relaxing and in one cell of its face, in Mg, As at 0.8 Å, Ba at 2.9 Å"], "other_endings": [], "bonding": "shortest distance across 1.93 Å (Mg–O, the film's atom first); contacts within 1.17 times their covalent radii and 0.7 Å of both atoms' shortest: Mg–O 4.9 per nm² at 1.93–2.00 Å, As–La 2.4 per nm² at 2.99–3.29 Å, As–Y 3.3 per nm² at 3.02–3.52 Å, Mg–Y 0.8 per nm² at 3.72 Å", "structure": {"cell_A": [[-11.735, 0.0, 0.0], [-5.868, -10.437, 0.0], [0.0, 0.0, 56.0]], "symbols": "La O O O Y Y O O La O O La O O Y Y O O La O O La O O Y Y O O La O O La O O Y Y O O La O O La O O Y Y O O La O O La O O Y Y O O La O O La O O Y Y O O La O O La O O Y Y O O O La La O O O Y Y O O La O O La O O Y Y O O La O O La O O Y Y O O La O O La O O Y Y O O La O O La O O Y Y O O La O O La O O Y Y O O La O O La O O Y Y O O La O O La O O Y Y O O O La Mg As Ba As Mg Mg As Ba As Mg Mg As Ba As Mg Mg As Ba As Mg Mg As Ba As Mg Mg As Ba As Mg Mg As Ba As Mg Mg As Ba As Mg Mg As Ba As Mg Mg As Ba As Mg Mg As Ba As Mg Mg As Ba As Mg Mg As Ba As Mg Mg As Ba As Mg Mg As Ba As Mg Mg As Ba As Mg Mg As Ba As Mg Mg As Ba As Mg Mg As Ba As Mg Mg As Ba As Mg Mg As Ba As Mg", "substrate_atoms": 160, "positions_from_the_learned_potential_A": [[-11.73, -10.03, 6.85], [-10.76, -1.63, 7.17], [-8.01, -10.36, 7.26], [-6.62, -7.86, 7.54], [-8.62, -8.41, 8.23], [-11.68, -3.23, 8.27], [-10.52, -9.64, 8.78], [-9.54, -6.63, 9.12], [-9.0, -1.24, 9.01], [-6.78, -4.82, 9.43], [-9.98, -3.4, 9.49], [-5.86, -7.0, 9.58], [-6.68, -1.79, 9.6], [-7.7, -9.12, 10.02], [-11.74, -10.29, 10.65], [-8.75, -5.04, 10.48], [-9.94, -0.98, 11.2], [-11.0, -8.36, 11.55], [-11.63, -3.22, 11.61], [-7.69, -6.6, 11.77], [-10.53, -5.27, 11.91], [-8.72, -8.68, 12.1], [-8.04, -3.55, 12.12], [-6.99, -0.44, 12.43], [-8.8, -1.6, 13.05], [-11.74, -6.82, 13.05], [-10.61, -2.76, 13.67], [-9.56, -10.1, 13.99], [-8.89, -4.92, 14.04], [-6.99, -8.38, 14.22], [-9.93, -7.03, 14.35], [-5.96, -0.05, 14.53], [-6.63, -5.3, 14.58], [-7.68, -2.2, 14.9], [-11.74, -3.37, 15.52], [-8.8, -8.58, 15.52], [-9.93, -4.53, 16.14], [-10.97, -1.43, 16.46], [-11.64, -6.68, 16.51], [-7.68, -10.14, 16.69], [-10.61, -8.79, 16.82], [-8.71, -1.82, 17.0], [-8.04, -7.07, 17.05], [-6.99, -3.97, 17.37], [-8.8, -5.13, 17.99], [-11.74, -10.35, 17.99], [-10.61, -6.3, 18.61], [-9.56, -3.2, 18.93], [-8.89, -8.45, 18.98], [-6.99, -1.47, 19.16], [-9.93, -0.12, 19.29], [-5.96, -3.58, 19.47], [-6.63, -8.84, 19.52], [-7.68, -5.74, 19.84], [-11.74, -6.9, 20.46], [-8.8, -1.68, 20.46], [-9.99, -8.13, 21.07], [-10.94, -5.0, 21.45], [-11.63, -10.21, 21.47], [-7.6, -3.21, 21.63], [-10.57, -1.92, 21.8], [-8.65, -5.26, 21.96], [-8.03, -0.14, 21.96], [-7.1, -7.42, 22.25], [-8.81, -8.65, 22.8], [-11.66, -3.5, 23.05], [-10.56, -9.81, 23.68], [-9.52, -6.92, 24.33], [-8.81, -1.55, 23.83], [-6.95, -5.11, 23.98], [-9.63, -3.81, 24.05], [-5.94, -7.32, 24.3], [-6.6, -1.9, 24.47], [-7.46, -9.41, 24.5], [-5.81, -0.13, 25.46], [-8.5, -5.19, 25.41], [-9.5, -0.78, 25.91], [-11.21, -8.51, 26.38], [-7.34, -6.89, 26.26], [-8.92, -8.68, 26.11], [-5.87, -10.03, 6.85], [-4.89, -1.63, 7.17], [-13.87, -10.36, 7.26], [-12.49, -7.86, 7.54], [-14.49, -8.41, 8.23], [-5.81, -3.23, 8.27], [-16.39, -9.64, 8.78], [-15.41, -6.63, 9.12], [-3.14, -1.24, 9.01], [-12.65, -4.82, 9.43], [-4.12, -3.4, 9.49], [-11.73, -7.0, 9.58], [-12.55, -1.79, 9.6], [-13.57, -9.12, 10.02], [-5.87, -10.29, 10.65], [-2.88, -5.04, 10.48], [-4.07, -0.98, 11.2], [-5.13, -8.36, 11.55], [-5.77, -3.22, 11.61], [-13.56, -6.6, 11.77], [-4.67, -5.27, 11.91], [-14.59, -8.68, 12.1], [-2.17, -3.55, 12.12], [-1.13, -0.44, 12.43], [-2.93, -1.6, 13.05], [-5.87, -6.82, 13.05], [-4.74, -2.76, 13.67], [-15.43, -10.1, 13.99], [-3.03, -4.92, 14.04], [-12.86, -8.38, 14.22], [-4.06, -7.03, 14.35], [-0.09, -0.05, 14.53], [-12.5, -5.3, 14.58], [-1.81, -2.2, 14.9], [-5.87, -3.37, 15.52], [-14.67, -8.58, 15.52], [-4.06, -4.53, 16.14], [-5.1, -1.43, 16.46], [-5.77, -6.68, 16.51], [-13.54, -10.14, 16.69], [-16.48, -8.79, 16.82], [-2.84, -1.82, 17.0], [-13.91, -7.07, 17.05], [-12.86, -3.97, 17.37], [-2.93, -5.13, 17.99], [-5.87, -10.35, 17.99], [-4.74, -6.3, 18.61], [-3.7, -3.2, 18.93], [-14.76, -8.45, 18.98], [-1.13, -1.47, 19.16], [-4.06, -0.12, 19.29], [-11.83, -3.58, 19.47], [-12.5, -8.84, 19.52], [-13.54, -5.74, 19.84], [-5.87, -6.9, 20.46], [-2.93, -1.68, 20.46], [-15.85, -8.13, 21.11], [-5.09, -4.95, 21.4], [-17.49, -10.28, 21.47], [-13.43, -3.23, 21.59], [-4.74, -1.84, 21.78], [-14.56, -5.26, 21.95], [-2.21, -0.12, 21.9], [-12.84, -7.52, 22.33], [-14.65, -8.66, 22.9], [-5.8, -3.44, 23.02], [-16.42, -9.87, 23.57], [-15.39, -6.69, 23.96], [-2.94, -1.45, 23.85], [-12.92, -5.05, 24.13], [-3.8, -3.66, 23.91], [-11.98, -7.2, 24.52], [-12.49, -1.88, 24.31], [-13.4, -9.26, 24.74], [-11.62, -0.24, 25.42], [-2.96, -5.07, 25.33], [-3.61, -0.67, 26.03], [-5.23, -8.67, 26.25], [-13.96, -6.71, 26.53], [-14.73, -8.91, 26.71], [-4.48, -7.75, 49.15], [-15.39, -10.22, 48.59], [-13.71, -8.24, 46.4], [-4.5, -7.74, 44.3], [-15.4, -10.22, 43.5], [-4.49, -7.74, 41.61], [-15.39, -10.22, 40.81], [-13.72, -8.23, 38.7], [-4.5, -7.74, 36.59], [-15.4, -10.22, 35.79], [-4.49, -7.74, 33.9], [-15.39, -10.22, 33.1], [-13.7, -8.3, 31.14], [-4.37, -7.71, 29.34], [-9.29, -1.73, 27.57], [-11.18, -1.78, 49.15], [-10.36, -4.26, 48.59], [-8.68, -2.28, 46.4], [-11.2, -1.77, 44.3], [-10.37, -4.25, 43.5], [-11.19, -1.78, 41.61], [-10.37, -4.26, 40.81], [-8.69, -2.27, 38.7], [-11.2, -1.77, 36.59], [-10.37, -4.25, 35.79], [-11.19, -1.78, 33.9], [-10.37, -4.26, 33.1], [-8.72, -2.24, 31.03], [-11.8, -1.76, 28.39], [-11.01, -4.22, 28.19], [-8.67, -9.24, 49.15], [-1.98, -1.28, 48.59], [-6.17, -9.73, 46.4], [-8.69, -9.23, 44.3], [-1.99, -1.27, 43.5], [-8.68, -9.23, 41.61], [-1.98, -1.28, 40.81], [-6.17, -9.73, 38.7], [-8.69, -9.23, 36.59], [-1.99, -1.27, 35.79], [-8.68, -9.23, 33.9], [-1.98, -1.28, 33.1], [-6.17, -9.82, 30.87], [-8.72, -9.25, 29.03], [-2.73, -1.3, 27.7], [-3.64, -3.27, 49.15], [-14.55, -5.75, 48.59], [-12.88, -3.77, 46.4], [-3.66, -3.26, 44.3], [-14.56, -5.74, 43.5], [-3.65, -3.27, 41.61], [-14.56, -5.75, 40.81], [-12.88, -3.76, 38.7], [-3.66, -3.26, 36.59], [-14.56, -5.74, 35.79], [-3.65, -3.27, 33.9], [-14.56, -5.75, 33.1], [-13.01, -3.7, 31.01], [-3.76, -3.62, 28.35], [-14.37, -6.03, 28.34], [-6.99, -0.29, 49.15], [-6.17, -2.77, 48.59], [-4.49, -0.79, 46.4], [-7.01, -0.28, 44.3], [-6.18, -2.76, 43.5], [-7.0, -0.29, 41.61], [-6.17, -2.77, 40.81], [-4.5, -0.78, 38.7], [-7.01, -0.28, 36.59], [-6.18, -2.76, 35.79], [-7.0, -0.29, 33.9], [-6.17, -2.77, 33.1], [-4.53, -0.76, 30.99], [-7.0, -0.38, 28.56], [-6.18, -2.85, 27.98], [-7.83, -4.76, 49.15], [-7.01, -7.24, 48.59], [-5.33, -5.26, 46.4], [-7.85, -4.75, 44.3], [-7.02, -7.23, 43.5], [-7.84, -4.76, 41.61], [-7.01, -7.24, 40.81], [-5.34, -5.25, 38.7], [-7.85, -4.75, 36.59], [-7.02, -7.23, 35.79], [-7.84, -4.76, 33.9], [-7.01, -7.24, 33.1], [-5.33, -5.25, 31.0], [-8.39, -4.2, 28.24], [-6.23, -7.68, 27.64], [-12.02, -6.26, 49.15], [-11.2, -8.73, 48.59], [-9.52, -6.75, 46.4], [-12.04, -6.25, 44.3], [-11.21, -8.72, 43.5], [-12.03, -6.25, 41.61], [-11.2, -8.73, 40.81], [-9.53, -6.74, 38.7], [-12.04, -6.25, 36.59], [-11.21, -8.72, 35.79], [-12.03, -6.25, 33.9], [-11.2, -8.73, 33.1], [-9.4, -6.71, 30.96], [-12.03, -6.26, 29.37], [-11.31, -8.56, 28.31]], "relaxed_positions_A": [[-11.73, -10.03, 6.85], [-10.76, -1.63, 7.17], [-8.01, -10.36, 7.26], [-6.62, -7.86, 7.54], [-8.62, -8.41, 8.23], [-11.68, -3.23, 8.27], [-10.52, -9.64, 8.78], [-9.54, -6.63, 9.12], [-9.0, -1.24, 9.01], [-6.78, -4.82, 9.43], [-9.98, -3.4, 9.49], [-5.86, -7.0, 9.58], [-6.68, -1.79, 9.6], [-7.7, -9.12, 10.02], [-11.74, -10.29, 10.65], [-8.75, -5.04, 10.48], [-9.94, -0.98, 11.2], [-11.0, -8.36, 11.55], [-11.63, -3.22, 11.61], [-7.69, -6.6, 11.77], [-10.53, -5.27, 11.91], [-8.72, -8.68, 12.1], [-8.04, -3.55, 12.12], [-6.99, -0.44, 12.43], [-8.8, -1.6, 13.05], [-11.74, -6.82, 13.05], [-10.61, -2.76, 13.67], [-9.56, -10.1, 13.99], [-8.89, -4.92, 14.04], [-6.99, -8.38, 14.22], [-9.93, -7.03, 14.35], [-5.96, -0.05, 14.53], [-6.63, -5.3, 14.58], [-7.68, -2.2, 14.9], [-11.74, -3.37, 15.52], [-8.8, -8.58, 15.52], [-9.93, -4.53, 16.14], [-10.97, -1.43, 16.46], [-11.64, -6.68, 16.51], [-7.68, -10.14, 16.69], [-10.61, -8.79, 16.82], [-8.71, -1.82, 17.0], [-8.04, -7.07, 17.05], [-6.99, -3.97, 17.37], [-8.8, -5.13, 17.99], [-11.74, -10.35, 17.99], [-10.61, -6.3, 18.61], [-9.56, -3.2, 18.93], [-8.89, -8.45, 18.98], [-6.99, -1.47, 19.16], [-9.93, -0.12, 19.29], [-5.96, -3.58, 19.47], [-6.63, -8.84, 19.52], [-7.68, -5.74, 19.84], [-11.74, -6.9, 20.46], [-8.8, -1.68, 20.46], [-9.99, -8.11, 21.07], [-10.94, -5.0, 21.45], [-11.64, -10.22, 21.47], [-7.6, -3.2, 21.64], [-10.57, -1.92, 21.79], [-8.65, -5.26, 21.98], [-8.04, -0.14, 21.95], [-7.09, -7.46, 22.24], [-8.82, -8.65, 22.8], [-11.66, -3.52, 23.06], [-10.55, -9.8, 23.69], [-9.53, -6.91, 24.32], [-8.8, -1.56, 23.83], [-6.94, -5.12, 23.98], [-9.62, -3.82, 24.04], [-5.94, -7.33, 24.3], [-6.6, -1.91, 24.45], [-7.47, -9.44, 24.49], [-5.81, -0.15, 25.46], [-8.49, -5.19, 25.41], [-9.52, -0.8, 25.92], [-11.22, -8.54, 26.38], [-7.35, -6.89, 26.25], [-8.93, -8.69, 26.11], [-5.87, -10.03, 6.85], [-4.89, -1.63, 7.17], [-13.87, -10.36, 7.26], [-12.49, -7.86, 7.54], [-14.49, -8.41, 8.23], [-5.81, -3.23, 8.27], [-16.39, -9.64, 8.78], [-15.41, -6.63, 9.12], [-3.14, -1.24, 9.01], [-12.65, -4.82, 9.43], [-4.12, -3.4, 9.49], [-11.73, -7.0, 9.58], [-12.55, -1.79, 9.6], [-13.57, -9.12, 10.02], [-5.87, -10.29, 10.65], [-2.88, -5.04, 10.48], [-4.07, -0.98, 11.2], [-5.13, -8.36, 11.55], [-5.77, -3.22, 11.61], [-13.56, -6.6, 11.77], [-4.67, -5.27, 11.91], [-14.59, -8.68, 12.1], [-2.17, -3.55, 12.12], [-1.13, -0.44, 12.43], [-2.93, -1.6, 13.05], [-5.87, -6.82, 13.05], [-4.74, -2.76, 13.67], [-15.43, -10.1, 13.99], [-3.03, -4.92, 14.04], [-12.86, -8.38, 14.22], [-4.06, -7.03, 14.35], [-0.09, -0.05, 14.53], [-12.5, -5.3, 14.58], [-1.81, -2.2, 14.9], [-5.87, -3.37, 15.52], [-14.67, -8.58, 15.52], [-4.06, -4.53, 16.14], [-5.1, -1.43, 16.46], [-5.77, -6.68, 16.51], [-13.54, -10.14, 16.69], [-16.48, -8.79, 16.82], [-2.84, -1.82, 17.0], [-13.91, -7.07, 17.05], [-12.86, -3.97, 17.37], [-2.93, -5.13, 17.99], [-5.87, -10.35, 17.99], [-4.74, -6.3, 18.61], [-3.7, -3.2, 18.93], [-14.76, -8.45, 18.98], [-1.13, -1.47, 19.16], [-4.06, -0.12, 19.29], [-11.83, -3.58, 19.47], [-12.5, -8.84, 19.52], [-13.54, -5.74, 19.84], [-5.87, -6.9, 20.46], [-2.93, -1.68, 20.46], [-15.84, -8.1, 21.12], [-5.09, -4.96, 21.4], [-17.51, -10.28, 21.48], [-13.42, -3.21, 21.6], [-4.75, -1.86, 21.76], [-14.56, -5.26, 21.95], [-2.22, -0.11, 21.89], [-12.83, -7.54, 22.33], [-14.65, -8.66, 22.9], [-5.8, -3.45, 23.03], [-16.43, -9.84, 23.58], [-15.39, -6.71, 23.97], [-2.93, -1.45, 23.85], [-12.91, -5.06, 24.13], [-3.79, -3.66, 23.91], [-11.99, -7.21, 24.52], [-12.47, -1.89, 24.3], [-13.41, -9.29, 24.73], [-11.62, -0.24, 25.42], [-2.94, -5.06, 25.32], [-3.61, -0.69, 26.04], [-5.25, -8.68, 26.27], [-13.95, -6.7, 26.53], [-14.74, -8.89, 26.69], [-4.49, -7.75, 49.17], [-15.39, -10.22, 48.6], [-13.72, -8.24, 46.41], [-4.5, -7.74, 44.32], [-15.41, -10.22, 43.52], [-4.49, -7.74, 41.62], [-15.4, -10.22, 40.83], [-13.72, -8.23, 38.72], [-4.5, -7.74, 36.61], [-15.41, -10.22, 35.81], [-4.49, -7.74, 33.91], [-15.4, -10.22, 33.12], [-13.7, -8.3, 31.14], [-4.37, -7.68, 29.34], [-9.26, -1.73, 27.59], [-11.19, -1.78, 49.17], [-10.37, -4.26, 48.6], [-8.69, -2.28, 46.41], [-11.21, -1.77, 44.32], [-10.38, -4.25, 43.52], [-11.2, -1.78, 41.62], [-10.37, -4.26, 40.83], [-8.7, -2.27, 38.72], [-11.21, -1.77, 36.61], [-10.38, -4.25, 35.81], [-11.2, -1.78, 33.91], [-10.37, -4.26, 33.12], [-8.75, -2.22, 31.05], [-11.77, -1.76, 28.44], [-10.97, -4.21, 28.21], [-8.68, -9.24, 49.17], [-1.98, -1.28, 48.6], [-6.18, -9.73, 46.41], [-8.7, -9.23, 44.32], [-2.0, -1.27, 43.52], [-8.69, -9.24, 41.62], [-1.99, -1.28, 40.83], [-6.18, -9.73, 38.72], [-8.7, -9.23, 36.61], [-2.0, -1.27, 35.81], [-8.69, -9.24, 33.91], [-1.99, -1.28, 33.12], [-6.16, -9.81, 30.87], [-8.73, -9.25, 29.04], [-2.73, -1.29, 27.72], [-3.65, -3.27, 49.17], [-14.56, -5.75, 48.6], [-12.88, -3.77, 46.41], [-3.67, -3.26, 44.32], [-14.57, -5.74, 43.52], [-3.66, -3.27, 41.62], [-14.56, -5.75, 40.83], [-12.89, -3.76, 38.72], [-3.67, -3.26, 36.61], [-14.57, -5.74, 35.81], [-3.66, -3.27, 33.91], [-14.56, -5.75, 33.12], [-13.01, -3.71, 31.02], [-3.77, -3.6, 28.41], [-14.36, -6.01, 28.34], [-7.0, -0.29, 49.17], [-6.17, -2.77, 48.6], [-4.5, -0.79, 46.41], [-7.02, -0.28, 44.32], [-6.19, -2.76, 43.52], [-7.01, -0.29, 41.62], [-6.18, -2.77, 40.83], [-4.5, -0.78, 38.72], [-7.02, -0.28, 36.61], [-6.19, -2.76, 35.81], [-7.01, -0.29, 33.91], [-6.18, -2.77, 33.12], [-4.52, -0.77, 31.0], [-7.01, -0.38, 28.59], [-6.18, -2.83, 28.01], [-7.84, -4.76, 49.17], [-7.01, -7.24, 48.6], [-5.34, -5.26, 46.41], [-7.86, -4.76, 44.32], [-7.03, -7.23, 43.52], [-7.85, -4.76, 41.62], [-7.02, -7.24, 40.83], [-5.34, -5.25, 38.72], [-7.86, -4.76, 36.61], [-7.03, -7.23, 35.81], [-7.85, -4.76, 33.91], [-7.02, -7.24, 33.12], [-5.36, -5.25, 31.0], [-8.36, -4.21, 28.27], [-6.26, -7.68, 27.66], [-12.03, -6.26, 49.17], [-11.2, -8.73, 48.6], [-9.53, -6.75, 46.41], [-12.05, -6.25, 44.32], [-11.22, -8.73, 43.52], [-12.04, -6.25, 41.62], [-11.21, -8.73, 40.83], [-9.53, -6.74, 38.72], [-12.05, -6.25, 36.61], [-11.22, -8.73, 35.81], [-12.04, -6.25, 33.91], [-11.21, -8.73, 33.12], [-9.39, -6.7, 30.95], [-12.01, -6.25, 29.34], [-11.31, -8.57, 28.31]], "largest_force_eV_per_A": 0.037}, "notes_on_the_results": {"warnings": ["LaYO₃'s bare levels, and so the dipole, are those of its partly filled plane, and may be far from a real surface's. So may the line-up, where the crystals hardly bond.", "The joined cell has rearranged, moving an atom of Mg in BaMg₂As₂ by 2.0 Å, and another search could end elsewhere."]}, "run_times": ["structure search with the learned potential PET-MAD and D3 (265 atoms): 551 s on 16 vCPUs (AMD EPYC).", "r²SCAN+rVV10 potentials and edges of a bulk crystal in our DFT code, 2 runs (5 to 20 atoms): 4 to 8 s each on 16 vCPUs (AMD EPYC).", "HSE06 band edges of a bulk crystal in our DFT code (20 atoms): 29 s on 60 vCPUs (AMD EPYC).", "HSE06 band edges of a bulk crystal in our DFT code (5 atoms): 6 s on 16 vCPUs (AMD EPYC).", "r²SCAN+rVV10 relaxation of a slab in our DFT code, 3 runs (105 to 265 atoms): 49 to 695 s each on 16 vCPUs (AMD EPYC).", "r²SCAN+rVV10 single point of a slab in our DFT code, 3 runs (105 to 265 atoms): 37 to 320 s each on 16 vCPUs (AMD EPYC)."]}